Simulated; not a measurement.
{"material": "Pm-3m CsCl(100) on C2/c Y₂SiO₅(10-1)", "family": "junctions of semiconductors and insulators", "design": {"substrate": "Y2SiO5", "film": "CsCl", "fit": 1}, "method": "One abrupt interface between two stoichiometric slabs in vacuum, at 0 K, with the film strained to the substrate. Indices are on the axes of each space group's standard setting. Each crystal was relaxed beforehand in r²SCAN+rVV10 in VASP. The learned potential PET-MAD ranked its faces and endings, and with D3 chose the arrangement, and but for magnetic metals and some other magnets set the film's thinning and inner displacements and each slab's far face, which DFT holds as they are. r²SCAN+rVV10 in our DFT code (PAW, 480 eV, dipole correction) relaxed up to 6 Å on each side of the interface, and the same atoms of each slab alone, for up to three pairs of endings. The values are those of the pair with the highest work of separation less the cost of its two cuts, which is the potential's less what the bare slabs gain in DFT. Band edges are those of the unstrained bulk crystals in HSE06, plus any spin–orbit shift from r²SCAN in VASP, lined up by the atoms' potentials in each slab's middle, and followed to the interface along any field there.", "check_against_measurements": {"summary": "The valence offsets were compared with published measurements on 103 pairs, whatever face was measured, and the conduction offsets on 40, many of them derived from measured gaps. They were 0.91 and 0.93 eV off (root mean square). Half of the valence offsets were within 0.38 eV, but 19 missed by over 1 eV, and the worst by 3.9 eV. Sorted afterwards, those with a face that is said to be made neutral by a partly filled plane, or with a warning of a field, did no better than predicting no change, and those with a gap of over 6 eV were about 1.2 eV off. The work and the dipole are unchecked. About a fifth of the library was added after this comparison: most of its magnets, ordered alloys and semimetals, every crystal of over 24 atoms, and those with Pr, Nd or a noble gas.", "properties": {"valence offset": {"bar": "missed, with a mean error in a change of 0.92 eV, against a bar of 0.35 and 1.76 for predicting no change", "least_change_taken_as_resolved": "0.95 eV"}, "conduction offset": {"bar": "missed, with a mean error in a change of 0.70 eV, against a bar of 0.35 and 1.42 for predicting no change", "least_change_taken_as_resolved": "0.95 eV"}}}, "known_limit": "Our DFT code often warns that a k-mesh, which is shifted off Γ, lacks the crystal's symmetry. For 107 bulk crystals with that warning, the HSE06 gaps were within 0.1 eV of VASP's. Its effect on the slabs is untested.", "warnings": ["Only those faces of Y₂SiO₅ that have small cells were tried, so it may have one of lower energy.", "Nothing tests how far the two crystals would react in time, or whether this interface could be grown. Other faces, endings or oxygen contents can give very different values."], "caution": "Some of these results are doubtful; see the notes after them.", "substrate": {"formula": "Y2SiO5", "space_group": "C2/c", "lattice_lengths_A": [14.412, 6.704, 10.377], "face": "(10-1)", "cells_in_the_ending": 1, "outer_planes_before_relaxing": "O₂, Y₂O₂ at 0.4 Å, Si₂O₂ at 1.2 Å, Y₂O₂ at 1.8 Å", "on_the_relaxed_bare_face": "each element's outermost atom lies at a depth of 0.0 Å for O, 0.6 Å for Y and 1.1 Å for Si", "hse06_gap_eV": 6.56, "r2scan_rvv10_gap_without_spin_orbit_coupling_eV": 5.42, "spin_orbit_coupling_included": true, "bare_ionisation_energy_eV": 7.17, "bare_electron_affinity_eV": 0.61}, "film": {"formula": "CsCl", "space_group": "Pm-3m", "lattice_lengths_A": [4.092, 4.092, 4.092], "face": "(100)", "cells_in_the_ending": 2, "outer_planes_before_relaxing": "Cl, Cs₂ at 2.0 Å", "on_the_relaxed_bare_face": "each element's outermost atom lies at a depth of 0.0 Å for Cl and 1.6 Å for Cs", "note": "The lattice lengths are the unstrained crystal's, and the bare levels the strained film's.", "hse06_gap_eV": 6.59, "r2scan_rvv10_gap_without_spin_orbit_coupling_eV": 5.82, "spin_orbit_coupling_included": true, "bare_ionisation_energy_eV": 8.37, "bare_electron_affinity_eV": 1.78}, "fit": "10 cells of CsCl(100) on 2 of Y₂SiO₅(10-1), with [031] along [101], in 167.4 Å² and 356 atoms; the film is strained by +3.6% and −3.5% in the plane and +0.1% along its normal", "values": {"valence_offset_eV": -0.53, "conduction_offset_eV": -0.5, "work_of_separation_J_per_m2": 0.74, "shortest_distance_across_A": 2.66, "interface_dipole_eV": 0.67, "alignment": "staggered (type II), with the lower conduction edge in CsCl and the higher valence edge in Y₂SiO₅"}, "standard_errors": {}, "definitions": {"valence_offset_eV": "The film's valence edge less the substrate's.", "conduction_offset_eV": "The film's conduction edge less the substrate's.", "work_of_separation_J_per_m2": "The energy to part the interface into two relaxed slabs, with the film still strained.", "shortest_distance_across_A": "The shortest distance between an atom of the substrate and one of the film.", "interface_dipole_eV": "How far joining raises the film's levels against the substrate's, from where a common vacuum level puts them."}, "search": ["the learned potential PET-MAD, with D3's dispersion, relaxed 32 placings of 4 pairs of endings, and has a work of separation of 0.78 J/m² for this one", "Y₂SiO₅ ends, before relaxing and in one cell of its face, in O₂, Y₂O₂ at 0.4 Å, Si₂O₂ at 1.2 Å, Y₂O₂ at 1.8 Å", "CsCl(100) is made neutral by a partly filled outer plane, and ends, before relaxing and in 2 cells of its face, in Cl, Cs₂ at 2.0 Å"], "other_endings": ["in the same DFT with Y₂SiO₅ ending in O₄, Y₂ at 0.4 Å, Si₂O₂ at 1.0 Å, Y₂O₂ at 1.7 Å, which ranks 0.06 J/m² behind: valence offset −0.15 eV, conduction offset −0.12 eV, dipole +0.04 eV and work of separation 0.56 J/m², with a bare ionisation energy of 8.18 eV for Y₂SiO₅ and Cl–Y nearest across (its joined cell's furthest atom, of Cs, moved 1.45 Å; less sure, for a rearranged joined cell)", "in the same DFT with CsCl ending in Cs, Cl₂ at 2.0 Å, which ranks 0.34 J/m² behind: valence offset +0.81 eV, conduction offset +0.84 eV, dipole −1.59 eV and work of separation 0.35 J/m², with a bare ionisation energy of 4.78 eV for CsCl and Cl–Y nearest across (its joined cell's furthest atom, of Cl, moved 1.89 Å; less sure, for a rearranged joined cell and the start of a reaction or of mixing)"], "bonding": "shortest distance across 2.66 Å (Cl–Y, the film's atom first); contacts within 1.17 times their covalent radii and 0.7 Å of both atoms' shortest: Cl–Y 5.4 per nm² at 2.66–2.94 Å, Cs–O 6.0 per nm² at 2.84–3.55 Å", "structure": {"cell_A": [[0.0, 12.488, 0.0], [-13.408, 0.0, 0.0], [0.0, 0.0, 56.0]], "symbols": "O O O O Y Y Si Si O O Y Y O O O O O O O O Y Y O O Si Si Y Y O O O O O O O O Y Y Si Si O O Y Y O O O O O O O O Y Y O O Si Si Y Y O O O O O O O O Y Y Si Si O O Y Y O O O O O O O O Y Y O O Si Si Y Y O O O O O O O O Y Y Si Si O O Y Y O O O O O O O O Y Y O O Si Si Y Y O O O O O O O O Y Y Si Si O O Y Y O O O O O O O O Y Y O O Si Si Y Y O O O O O O O O Y Y Si Si O O Y Y O O O O O O O O Y Y O O Si Si Y Y O O O O O O O O Y Y Si Si O O Y Y O O O O O O O O Y Y O O Si Si Y Y O O O O O O O O Y Y Si Si O O Y Y O O O O O O O O Y Y O O Si Si Y Y O O O O Cl Cs Cs Cl Cl Cs Cs Cl Cl Cs Cs Cl Cl Cs Cs Cl Cl Cs Cs Cl Cl Cs Cs Cl Cl Cs Cs Cl Cl Cs Cs Cl Cl Cs Cs Cl Cl Cs Cs Cl Cl Cs Cs Cl Cl Cs Cs Cl Cl Cs Cs Cl Cl Cs Cs Cl Cl Cs Cs Cl Cl Cs Cs Cl Cl Cs Cs Cl Cl Cs Cs Cl Cl Cs Cs Cl Cl Cs Cs Cl Cl Cs Cs Cl Cl Cs Cs Cl Cl Cs Cs Cl Cl Cs Cs Cl Cl Cs Cs Cl", "substrate_atoms": 256, "positions_from_the_learned_potential_A": [[-0.6, 12.44, 7.48], [-2.76, 6.2, 7.48], [-5.33, 5.32, 7.92], [-4.73, 11.56, 7.92], [-2.55, 11.78, 8.06], [-0.8, 5.54, 8.07], [-3.92, 5.9, 8.55], [-6.14, 12.14, 8.55], [-0.7, 3.56, 8.67], [-2.65, 9.8, 8.67], [-4.81, 9.42, 9.18], [-5.24, 3.18, 9.18], [-3.49, 4.62, 9.49], [-13.27, 10.86, 9.49], [-4.24, 7.21, 9.49], [-5.81, 0.96, 9.49], [-2.33, 12.09, 10.2], [-1.03, 5.85, 10.21], [-3.4, 2.07, 10.32], [-6.66, 8.31, 10.32], [-1.61, 9.9, 10.6], [-1.74, 3.65, 10.6], [-6.09, 3.32, 11.11], [-3.96, 9.56, 11.11], [-2.77, 0.82, 11.15], [-0.58, 7.07, 11.16], [-4.15, 7.39, 11.78], [-5.91, 1.15, 11.78], [-1.47, 1.47, 11.91], [-1.88, 7.71, 11.91], [-6.22, 6.57, 12.28], [-3.84, 0.33, 12.27], [-3.78, 5.27, 12.51], [-6.27, 11.52, 12.51], [-1.94, 10.41, 12.92], [-1.41, 4.16, 12.92], [-5.86, 4.43, 12.99], [-4.2, 10.67, 12.99], [-0.61, 11.03, 13.66], [-2.74, 4.79, 13.66], [-4.0, 8.52, 13.73], [-6.06, 2.27, 13.73], [-1.64, 1.94, 14.21], [-1.71, 8.19, 14.21], [-6.7, 9.72, 14.4], [-3.36, 3.47, 14.4], [-0.98, 12.25, 14.65], [-2.37, 6.0, 14.65], [-5.72, 4.72, 15.24], [-4.33, 10.96, 15.24], [-0.01, 7.25, 15.49], [-3.34, 1.0, 15.49], [-5.06, 2.53, 15.68], [-4.99, 8.78, 15.68], [-2.7, 8.45, 16.16], [-0.65, 2.2, 16.16], [-6.09, 5.93, 16.23], [-3.96, 12.18, 16.23], [-0.85, 0.05, 16.91], [-2.5, 6.29, 16.91], [-4.77, 6.56, 16.98], [-5.29, 0.31, 16.98], [-2.91, 11.69, 17.38], [-0.44, 5.44, 17.38], [-0.44, 10.4, 17.58], [-2.91, 4.16, 17.58], [-5.29, 3.05, 17.98], [-4.77, 9.29, 17.98], [-2.5, 9.55, 18.05], [-0.85, 3.31, 18.05], [-3.96, 3.67, 18.73], [-6.09, 9.91, 18.73], [-0.65, 1.16, 18.8], [-2.7, 7.4, 18.8], [-4.99, 7.07, 19.28], [-5.06, 0.82, 19.28], [-3.34, 2.36, 19.47], [-0.01, 8.6, 19.47], [-4.33, 4.89, 19.72], [-5.72, 11.13, 19.72], [-2.37, 9.84, 20.31], [-0.98, 3.6, 20.31], [-3.36, 12.37, 20.56], [-6.7, 6.13, 20.56], [-1.71, 7.66, 20.75], [-1.64, 1.41, 20.75], [-6.06, 1.08, 21.23], [-4.0, 7.33, 21.23], [-2.74, 11.06, 21.3], [-0.61, 4.81, 21.3], [-4.16, 5.16, 21.96], [-5.87, 11.41, 21.96], [-1.43, 11.69, 22.07], [-1.92, 5.44, 22.06], [-6.23, 4.3, 22.4], [-3.82, 10.53, 22.4], [-3.81, 2.9, 22.59], [-6.28, 9.22, 22.55], [-1.95, 8.11, 23.04], [-1.43, 1.85, 23.04], [-5.89, 2.21, 23.15], [-4.22, 8.45, 23.15], [-0.66, 8.81, 23.72], [-2.71, 2.57, 23.72], [-4.04, 6.3, 23.84], [-5.96, 0.08, 23.86], [-1.56, 12.31, 24.49], [-1.79, 6.06, 24.47], [-6.67, 7.59, 24.6], [-3.2, 1.54, 24.89], [-0.97, 10.18, 24.49], [-2.33, 3.91, 24.51], [-5.83, 2.46, 25.48], [-4.06, 8.67, 25.47], [-13.37, 5.09, 25.4], [-3.35, 11.3, 25.39], [-5.09, 0.22, 25.86], [-5.0, 6.45, 25.79], [-2.91, 5.8, 26.36], [-0.44, 12.08, 26.37], [-6.36, 3.73, 26.37], [-3.64, 10.0, 26.35], [-0.3, 9.88, 26.54], [-3.03, 3.62, 26.55], [-5.07, 4.32, 27.22], [-4.95, 10.57, 27.16], [-2.36, 9.66, 27.32], [-0.97, 3.45, 27.31], [-7.3, 12.44, 7.48], [-9.46, 6.2, 7.48], [-12.03, 5.32, 7.92], [-11.43, 11.56, 7.92], [-9.26, 11.78, 8.06], [-7.5, 5.54, 8.07], [-10.62, 5.9, 8.55], [-12.84, 12.14, 8.55], [-7.41, 3.56, 8.67], [-9.35, 9.8, 8.67], [-11.52, 9.42, 9.18], [-11.95, 3.18, 9.18], [-10.19, 4.62, 9.49], [-6.56, 10.86, 9.49], [-10.94, 7.21, 9.49], [-12.51, 0.96, 9.49], [-9.03, 12.09, 10.2], [-7.73, 5.85, 10.21], [-10.1, 2.07, 10.32], [-13.36, 8.31, 10.32], [-8.31, 9.9, 10.6], [-8.45, 3.65, 10.6], [-12.8, 3.32, 11.11], [-10.67, 9.56, 11.11], [-9.48, 0.82, 11.15], [-7.29, 7.07, 11.16], [-10.85, 7.39, 11.78], [-12.61, 1.15, 11.78], [-8.17, 1.47, 11.91], [-8.59, 7.71, 11.91], [-12.93, 6.57, 12.28], [-10.54, 0.33, 12.27], [-10.49, 5.27, 12.51], [-12.98, 11.52, 12.51], [-8.64, 10.41, 12.92], [-8.12, 4.16, 12.92], [-12.56, 4.43, 12.99], [-10.9, 10.67, 12.99], [-7.32, 11.03, 13.66], [-9.44, 4.79, 13.66], [-10.7, 8.52, 13.73], [-12.76, 2.27, 13.73], [-8.35, 1.94, 14.21], [-8.41, 8.19, 14.21], [-13.4, 9.72, 14.4], [-10.06, 3.47, 14.4], [-7.69, 12.25, 14.65], [-9.07, 6.0, 14.65], [-12.43, 4.72, 15.24], [-11.04, 10.96, 15.24], [-6.71, 7.25, 15.49], [-10.05, 1.0, 15.49], [-11.77, 2.53, 15.68], [-11.7, 8.78, 15.68], [-9.41, 8.45, 16.16], [-7.35, 2.2, 16.16], [-12.8, 5.93, 16.23], [-10.67, 12.18, 16.23], [-7.55, 0.05, 16.91], [-9.21, 6.29, 16.91], [-11.47, 6.56, 16.98], [-11.99, 0.31, 16.98], [-9.62, 11.69, 17.38], [-7.14, 5.44, 17.38], [-7.14, 10.4, 17.58], [-9.62, 4.16, 17.58], [-11.99, 3.05, 17.98], [-11.47, 9.29, 17.98], [-9.21, 9.55, 18.05], [-7.55, 3.31, 18.05], [-10.67, 3.67, 18.73], [-12.8, 9.91, 18.73], [-7.35, 1.16, 18.8], [-9.41, 7.4, 18.8], [-11.7, 7.07, 19.28], [-11.77, 0.82, 19.28], [-10.05, 2.36, 19.47], [-6.71, 8.6, 19.47], [-11.04, 4.89, 19.72], [-12.43, 11.13, 19.72], [-9.07, 9.84, 20.31], [-7.69, 3.6, 20.31], [-10.06, 12.37, 20.56], [-13.4, 6.13, 20.56], [-8.41, 7.66, 20.75], [-8.35, 1.41, 20.75], [-12.76, 1.08, 21.23], [-10.7, 7.33, 21.23], [-9.44, 11.06, 21.3], [-7.32, 4.81, 21.3], [-10.88, 5.17, 21.98], [-12.6, 11.41, 21.97], [-8.14, 11.66, 22.09], [-8.63, 5.44, 22.07], [-12.93, 4.3, 22.4], [-10.55, 10.55, 22.38], [-10.51, 2.9, 22.58], [-12.97, 9.12, 22.58], [-8.64, 8.15, 23.07], [-8.13, 1.84, 23.05], [-12.58, 2.22, 23.15], [-10.88, 8.47, 23.13], [-7.3, 8.81, 23.74], [-9.43, 2.54, 23.73], [-10.79, 6.34, 23.87], [-12.67, 0.09, 23.86], [-8.26, 12.23, 24.47], [-8.45, 6.02, 24.46], [-0.22, 7.78, 24.91], [-9.95, 1.48, 24.85], [-7.61, 10.06, 24.68], [-9.06, 3.87, 24.53], [-12.6, 2.49, 25.49], [-11.11, 8.76, 25.43], [-6.67, 5.0, 25.38], [-10.1, 11.26, 25.35], [-11.75, 0.23, 25.84], [-11.66, 6.5, 25.87], [-9.61, 5.81, 26.33], [-7.17, 12.16, 26.34], [-13.08, 3.8, 26.37], [-10.46, 9.98, 26.32], [-7.15, 10.09, 26.88], [-9.71, 3.66, 26.6], [-11.78, 4.37, 27.21], [-11.71, 10.63, 27.19], [-9.23, 9.48, 27.21], [-7.65, 3.4, 27.31], [-11.14, 11.8, 48.52], [-4.44, 11.79, 46.79], [-0.41, 10.55, 46.87], [-11.15, 11.79, 44.66], [-1.76, 0.55, 44.88], [-4.44, 11.79, 42.73], [-0.42, 10.54, 42.73], [-11.15, 11.79, 40.68], [-1.76, 0.55, 40.68], [-4.44, 11.79, 38.63], [-0.42, 10.54, 38.63], [-11.15, 11.79, 36.58], [-1.76, 0.55, 36.58], [-4.44, 11.79, 34.53], [-0.42, 10.54, 34.53], [-11.24, 11.68, 32.33], [-1.8, 0.47, 32.23], [-4.38, 11.59, 30.28], [-0.39, 10.2, 30.62], [-3.73, 1.4, 28.09], [-5.78, 1.81, 48.52], [-12.49, 1.8, 46.79], [-8.46, 0.56, 46.87], [-5.79, 1.8, 44.66], [-9.81, 3.04, 44.88], [-12.49, 1.8, 42.73], [-8.47, 0.55, 42.73], [-5.78, 1.8, 40.68], [-9.81, 3.05, 40.68], [-12.49, 1.8, 38.63], [-8.47, 0.55, 38.63], [-5.78, 1.8, 36.58], [-9.81, 3.05, 36.58], [-12.49, 1.8, 34.53], [-8.47, 0.55, 34.53], [-5.7, 1.86, 32.26], [-9.8, 3.17, 32.56], [-0.38, 1.14, 28.92], [-8.65, 0.78, 30.66], [-10.6, 1.47, 28.12], [-8.46, 6.81, 48.52], [-1.76, 6.8, 46.79], [-11.14, 5.55, 46.87], [-8.47, 6.79, 44.66], [-12.49, 8.04, 44.88], [-1.76, 6.79, 42.73], [-11.15, 5.54, 42.73], [-8.47, 6.79, 40.68], [-12.49, 8.04, 40.68], [-1.76, 6.79, 38.63], [-11.15, 5.54, 38.63], [-8.47, 6.79, 36.58], [-12.49, 8.04, 36.58], [-1.76, 6.79, 34.53], [-11.15, 5.54, 34.53], [-8.61, 6.71, 32.24], [-12.47, 7.91, 32.47], [-2.7, 7.18, 28.86], [-11.58, 5.12, 30.3], [-12.88, 7.7, 28.23], [-3.09, 9.3, 48.52], [-9.81, 9.29, 46.79], [-5.77, 8.05, 46.87], [-3.11, 9.29, 44.66], [-7.12, 10.54, 44.88], [-9.81, 9.29, 42.73], [-5.78, 8.04, 42.73], [-3.1, 9.29, 40.68], [-7.13, 10.54, 40.68], [-9.81, 9.29, 38.63], [-5.78, 8.04, 38.63], [-3.1, 9.29, 36.58], [-7.13, 10.54, 36.58], [-9.81, 9.29, 34.53], [-5.78, 8.04, 34.53], [-3.04, 9.22, 32.39], [-7.08, 10.62, 32.83], [-10.12, 9.06, 29.96], [-5.95, 8.17, 31.0], [-7.34, 10.67, 29.47], [-0.41, 4.31, 48.52], [-7.13, 4.3, 46.79], [-3.09, 3.05, 46.87], [-0.42, 4.29, 44.66], [-4.44, 5.54, 44.88], [-7.13, 4.3, 42.73], [-3.1, 3.05, 42.73], [-0.42, 4.3, 40.68], [-4.44, 5.54, 40.68], [-7.13, 4.3, 38.63], [-3.1, 3.05, 38.63], [-0.42, 4.3, 36.58], [-4.44, 5.54, 36.58], [-7.13, 4.3, 34.53], [-3.1, 3.05, 34.53], [-0.48, 4.23, 32.54], [-4.51, 5.57, 32.47], [-6.88, 4.47, 29.91], [-3.02, 3.29, 30.72], [-6.32, 7.48, 27.95]], "relaxed_positions_A": [[-0.6, 12.44, 7.48], [-2.76, 6.2, 7.48], [-5.33, 5.32, 7.92], [-4.73, 11.56, 7.92], [-2.55, 11.78, 8.06], [-0.8, 5.54, 8.07], [-3.92, 5.9, 8.55], [-6.14, 12.14, 8.55], [-0.7, 3.56, 8.67], [-2.65, 9.8, 8.67], [-4.81, 9.42, 9.18], [-5.24, 3.18, 9.18], [-3.49, 4.62, 9.49], [-13.27, 10.86, 9.49], [-4.24, 7.21, 9.49], [-5.81, 0.96, 9.49], [-2.33, 12.09, 10.2], [-1.03, 5.85, 10.21], [-3.4, 2.07, 10.32], [-6.66, 8.31, 10.32], [-1.61, 9.9, 10.6], [-1.74, 3.65, 10.6], [-6.09, 3.32, 11.11], [-3.96, 9.56, 11.11], [-2.77, 0.82, 11.15], [-0.58, 7.07, 11.16], [-4.15, 7.39, 11.78], [-5.91, 1.15, 11.78], [-1.47, 1.47, 11.91], [-1.88, 7.71, 11.91], [-6.22, 6.57, 12.28], [-3.84, 0.33, 12.27], [-3.78, 5.27, 12.51], [-6.27, 11.52, 12.51], [-1.94, 10.41, 12.92], [-1.41, 4.16, 12.92], [-5.86, 4.43, 12.99], [-4.2, 10.67, 12.99], [-0.61, 11.03, 13.66], [-2.74, 4.79, 13.66], [-4.0, 8.52, 13.73], [-6.06, 2.27, 13.73], [-1.64, 1.94, 14.21], [-1.71, 8.19, 14.21], [-6.7, 9.72, 14.4], [-3.36, 3.47, 14.4], [-0.98, 12.25, 14.65], [-2.37, 6.0, 14.65], [-5.72, 4.72, 15.24], [-4.33, 10.96, 15.24], [-0.01, 7.25, 15.49], [-3.34, 1.0, 15.49], [-5.06, 2.53, 15.68], [-4.99, 8.78, 15.68], [-2.7, 8.45, 16.16], [-0.65, 2.2, 16.16], [-6.09, 5.93, 16.23], [-3.96, 12.18, 16.23], [-0.85, 0.05, 16.91], [-2.5, 6.29, 16.91], [-4.77, 6.56, 16.98], [-5.29, 0.31, 16.98], [-2.91, 11.69, 17.38], [-0.44, 5.44, 17.38], [-0.44, 10.4, 17.58], [-2.91, 4.16, 17.58], [-5.29, 3.05, 17.98], [-4.77, 9.29, 17.98], [-2.5, 9.55, 18.05], [-0.85, 3.31, 18.05], [-3.96, 3.67, 18.73], [-6.09, 9.91, 18.73], [-0.65, 1.16, 18.8], [-2.7, 7.4, 18.8], [-4.99, 7.07, 19.28], [-5.06, 0.82, 19.28], [-3.34, 2.36, 19.47], [-0.01, 8.6, 19.47], [-4.33, 4.89, 19.72], [-5.72, 11.13, 19.72], [-2.37, 9.84, 20.31], [-0.98, 3.6, 20.31], [-3.36, 12.37, 20.56], [-6.7, 6.13, 20.56], [-1.71, 7.66, 20.75], [-1.64, 1.41, 20.75], [-6.06, 1.08, 21.23], [-4.0, 7.33, 21.23], [-2.74, 11.06, 21.3], [-0.61, 4.81, 21.3], [-4.17, 5.16, 21.96], [-5.87, 11.42, 21.96], [-1.43, 11.69, 22.07], [-1.92, 5.44, 22.07], [-6.23, 4.3, 22.39], [-3.82, 10.53, 22.4], [-3.8, 2.89, 22.57], [-6.28, 9.22, 22.55], [-1.95, 8.11, 23.04], [-1.42, 1.85, 23.05], [-5.88, 2.21, 23.14], [-4.22, 8.44, 23.14], [-0.66, 8.81, 23.72], [-2.71, 2.57, 23.71], [-4.04, 6.3, 23.84], [-5.96, 0.08, 23.86], [-1.56, 12.3, 24.48], [-1.79, 6.06, 24.46], [-6.67, 7.59, 24.61], [-3.21, 1.54, 24.88], [-0.96, 10.18, 24.49], [-2.34, 3.91, 24.5], [-5.82, 2.46, 25.48], [-4.07, 8.67, 25.47], [-13.38, 5.09, 25.4], [-3.35, 11.3, 25.38], [-5.09, 0.22, 25.86], [-5.0, 6.45, 25.78], [-2.92, 5.8, 26.35], [-0.43, 12.08, 26.36], [-6.37, 3.73, 26.37], [-3.64, 10.0, 26.35], [-0.29, 9.88, 26.53], [-3.05, 3.62, 26.53], [-5.08, 4.32, 27.23], [-4.95, 10.57, 27.17], [-2.35, 9.66, 27.32], [-0.98, 3.45, 27.3], [-7.3, 12.44, 7.48], [-9.46, 6.2, 7.48], [-12.03, 5.32, 7.92], [-11.43, 11.56, 7.92], [-9.26, 11.78, 8.06], [-7.5, 5.54, 8.07], [-10.62, 5.9, 8.55], [-12.84, 12.14, 8.55], [-7.41, 3.56, 8.67], [-9.35, 9.8, 8.67], [-11.52, 9.42, 9.18], [-11.95, 3.18, 9.18], [-10.19, 4.62, 9.49], [-6.56, 10.86, 9.49], [-10.94, 7.21, 9.49], [-12.51, 0.96, 9.49], [-9.03, 12.09, 10.2], [-7.73, 5.85, 10.21], [-10.1, 2.07, 10.32], [-13.36, 8.31, 10.32], [-8.31, 9.9, 10.6], [-8.45, 3.65, 10.6], [-12.8, 3.32, 11.11], [-10.67, 9.56, 11.11], [-9.48, 0.82, 11.15], [-7.29, 7.07, 11.16], [-10.85, 7.39, 11.78], [-12.61, 1.15, 11.78], [-8.17, 1.47, 11.91], [-8.59, 7.71, 11.91], [-12.93, 6.57, 12.28], [-10.54, 0.33, 12.27], [-10.49, 5.27, 12.51], [-12.98, 11.52, 12.51], [-8.64, 10.41, 12.92], [-8.12, 4.16, 12.92], [-12.56, 4.43, 12.99], [-10.9, 10.67, 12.99], [-7.32, 11.03, 13.66], [-9.44, 4.79, 13.66], [-10.7, 8.52, 13.73], [-12.76, 2.27, 13.73], [-8.35, 1.94, 14.21], [-8.41, 8.19, 14.21], [-13.4, 9.72, 14.4], [-10.06, 3.47, 14.4], [-7.69, 12.25, 14.65], [-9.07, 6.0, 14.65], [-12.43, 4.72, 15.24], [-11.04, 10.96, 15.24], [-6.71, 7.25, 15.49], [-10.05, 1.0, 15.49], [-11.77, 2.53, 15.68], [-11.7, 8.78, 15.68], [-9.41, 8.45, 16.16], [-7.35, 2.2, 16.16], [-12.8, 5.93, 16.23], [-10.67, 12.18, 16.23], [-7.55, 0.05, 16.91], [-9.21, 6.29, 16.91], [-11.47, 6.56, 16.98], [-11.99, 0.31, 16.98], [-9.62, 11.69, 17.38], [-7.14, 5.44, 17.38], [-7.14, 10.4, 17.58], [-9.62, 4.16, 17.58], [-11.99, 3.05, 17.98], [-11.47, 9.29, 17.98], [-9.21, 9.55, 18.05], [-7.55, 3.31, 18.05], [-10.67, 3.67, 18.73], [-12.8, 9.91, 18.73], [-7.35, 1.16, 18.8], [-9.41, 7.4, 18.8], [-11.7, 7.07, 19.28], [-11.77, 0.82, 19.28], [-10.05, 2.36, 19.47], [-6.71, 8.6, 19.47], [-11.04, 4.89, 19.72], [-12.43, 11.13, 19.72], [-9.07, 9.84, 20.31], [-7.69, 3.6, 20.31], [-10.06, 12.37, 20.56], [-13.4, 6.13, 20.56], [-8.41, 7.66, 20.75], [-8.35, 1.41, 20.75], [-12.76, 1.08, 21.23], [-10.7, 7.33, 21.23], [-9.44, 11.06, 21.3], [-7.32, 4.81, 21.3], [-10.88, 5.17, 21.97], [-12.6, 11.41, 21.97], [-8.13, 11.66, 22.09], [-8.63, 5.44, 22.07], [-12.93, 4.3, 22.4], [-10.55, 10.55, 22.39], [-10.5, 2.9, 22.57], [-12.97, 9.11, 22.57], [-8.64, 8.14, 23.08], [-8.13, 1.83, 23.05], [-12.58, 2.21, 23.14], [-10.88, 8.46, 23.12], [-7.3, 8.81, 23.73], [-9.43, 2.54, 23.72], [-10.8, 6.34, 23.87], [-12.67, 0.09, 23.87], [-8.26, 12.23, 24.46], [-8.46, 6.02, 24.45], [-0.21, 7.78, 24.91], [-9.96, 1.48, 24.84], [-7.61, 10.07, 24.68], [-9.07, 3.88, 24.53], [-12.6, 2.49, 25.49], [-11.12, 8.76, 25.43], [-6.67, 5.0, 25.37], [-10.1, 11.26, 25.35], [-11.75, 0.23, 25.84], [-11.66, 6.5, 25.87], [-9.61, 5.81, 26.32], [-7.17, 12.16, 26.33], [-13.09, 3.8, 26.37], [-10.46, 9.99, 26.32], [-7.14, 10.08, 26.87], [-9.72, 3.67, 26.59], [-11.79, 4.37, 27.21], [-11.71, 10.64, 27.2], [-9.23, 9.49, 27.21], [-7.66, 3.4, 27.3], [-11.13, 11.8, 48.47], [-4.44, 11.79, 46.74], [-0.4, 10.55, 46.82], [-11.14, 11.79, 44.61], [-1.75, 0.55, 44.83], [-4.44, 11.79, 42.68], [-0.41, 10.54, 42.68], [-11.14, 11.79, 40.63], [-1.76, 0.55, 40.63], [-4.44, 11.79, 38.58], [-0.41, 10.54, 38.58], [-11.14, 11.79, 36.54], [-1.76, 0.55, 36.54], [-4.44, 11.79, 34.49], [-0.41, 10.54, 34.49], [-11.22, 11.68, 32.31], [-1.79, 0.48, 32.22], [-4.36, 11.58, 30.26], [-0.38, 10.21, 30.59], [-3.76, 1.41, 28.1], [-5.77, 1.81, 48.47], [-12.48, 1.8, 46.74], [-8.45, 0.56, 46.82], [-5.78, 1.8, 44.61], [-9.8, 3.04, 44.83], [-12.48, 1.8, 42.68], [-8.46, 0.55, 42.68], [-5.78, 1.8, 40.63], [-9.8, 3.05, 40.63], [-12.48, 1.8, 38.58], [-8.46, 0.55, 38.58], [-5.78, 1.8, 36.54], [-9.8, 3.05, 36.54], [-12.48, 1.8, 34.49], [-8.46, 0.55, 34.49], [-5.7, 1.86, 32.25], [-9.79, 3.16, 32.53], [-0.42, 1.13, 28.88], [-8.63, 0.77, 30.63], [-10.62, 1.48, 28.14], [-8.45, 6.81, 48.47], [-1.75, 6.8, 46.74], [-11.13, 5.55, 46.82], [-8.46, 6.79, 44.61], [-12.48, 8.04, 44.83], [-1.76, 6.79, 42.68], [-11.14, 5.54, 42.68], [-8.46, 6.79, 40.63], [-12.48, 8.04, 40.63], [-1.76, 6.79, 38.58], [-11.14, 5.54, 38.58], [-8.46, 6.79, 36.54], [-12.48, 8.04, 36.54], [-1.76, 6.79, 34.49], [-11.14, 5.54, 34.49], [-8.6, 6.72, 32.24], [-12.47, 7.91, 32.45], [-2.71, 7.18, 28.83], [-11.57, 5.11, 30.25], [-12.87, 7.7, 28.25], [-3.09, 9.3, 48.47], [-9.8, 9.29, 46.74], [-5.77, 8.05, 46.82], [-3.1, 9.29, 44.61], [-7.12, 10.54, 44.83], [-9.8, 9.29, 42.68], [-5.78, 8.04, 42.68], [-3.1, 9.29, 40.63], [-7.12, 10.54, 40.63], [-9.8, 9.29, 38.58], [-5.78, 8.04, 38.58], [-3.1, 9.29, 36.54], [-7.12, 10.54, 36.54], [-9.8, 9.29, 34.49], [-5.78, 8.04, 34.49], [-3.04, 9.23, 32.38], [-7.08, 10.62, 32.81], [-10.1, 9.06, 29.94], [-5.94, 8.17, 30.97], [-7.32, 10.66, 29.47], [-0.41, 4.31, 48.47], [-7.12, 4.3, 46.74], [-3.09, 3.05, 46.82], [-0.42, 4.29, 44.61], [-4.44, 5.54, 44.83], [-7.12, 4.3, 42.68], [-3.1, 3.05, 42.68], [-0.41, 4.3, 40.63], [-4.44, 5.54, 40.63], [-7.12, 4.3, 38.58], [-3.1, 3.05, 38.58], [-0.41, 4.3, 36.54], [-4.44, 5.54, 36.54], [-7.12, 4.3, 34.49], [-3.1, 3.05, 34.49], [-0.47, 4.24, 32.51], [-4.5, 5.57, 32.46], [-6.89, 4.46, 29.89], [-3.01, 3.3, 30.69], [-6.34, 7.47, 27.94]], "largest_force_eV_per_A": 0.052}, "notes_on_the_results": {"warnings": ["CsCl's bare levels, and so the dipole, are those of its partly filled plane, and may be far from a real surface's. So may the line-up, where the crystals hardly bond.", "The joined cell has rearranged, moving an atom of Cl in CsCl by 2.7 Å, and another search could end elsewhere.", "The crystals have begun to react or mix, and the values include that. These atoms have lost at least half of their shortest bonds to their own crystal, and are bonded to the other: 1 Cs of CsCl (from Cl to O)."]}, "run_times": ["structure search with the learned potential PET-MAD and D3 (356 atoms): 1,558 s on 16 vCPUs (Intel Xeon).", "r²SCAN+rVV10 potentials and edges of a bulk crystal in our DFT code, 2 runs (2 to 32 atoms): 5 to 22 s each on 16 vCPUs (AMD EPYC, Intel Xeon).", "HSE06 band edges of a bulk crystal in our DFT code (32 atoms): 7 s on 60 vCPUs (AMD EPYC).", "HSE06 band edges of a bulk crystal in our DFT code (2 atoms): 5 s on 16 vCPUs (AMD EPYC).", "r²SCAN+rVV10 relaxation of a slab in our DFT code, 3 runs (356 atoms): 530 to 743 s each on 60 vCPUs (AMD EPYC, Intel Xeon).", "r²SCAN+rVV10 single point of a slab in our DFT code, 3 runs (356 atoms): 321 to 414 s each on 60 vCPUs (AMD EPYC, Intel Xeon).", "r²SCAN+rVV10 relaxation of a slab in our DFT code, 4 runs (100 to 256 atoms): 98 to 432 s each on 16 vCPUs (AMD EPYC, Intel Xeon).", "r²SCAN+rVV10 single point of a slab in our DFT code, 4 runs (100 to 256 atoms): 38 to 229 s each on 16 vCPUs (AMD EPYC)."]}